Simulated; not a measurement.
{"title": "Electromigration barriers: the Rh interstitial in RhSi", "crystal": {"formula": "RhSi", "structure": "B20", "space group": "P2_13 (198)", "r²SCAN conventional cell's edges in Å, and its angles": [4.683, 4.683, 4.683, 90.0, 90.0, 90.0]}, "method": "Plane-wave PAW DFT in our DFT code, in a periodic cell of 128 sites, at the perfect crystal's lattice at 0 K, with no spin–orbit coupling or zero-point energy. The learned potential PET-MAD proposed the starting structures, and gives none of the values. Structures and vibrations are r²SCAN's, without spin, with 0.25 eV of Gaussian smearing and k-points about 0.24 Å⁻¹ apart. Energies are single points on an interpolated mesh that is three times as fine, extrapolated from 0.15 eV of smearing to none, each with a search for lower electronic and magnetic states at 0.34 Å⁻¹. PBEsol and RPBE take those structures, scaled to their own volumes of the crystal. The smooth cutoff's middle is 450 eV in r²SCAN and 360 eV in the others. Each energy is corrected to zero pressure, by r²SCAN's stress and bulk modulus.", "lab_check": "This method missed its lab check. The main method differed from the measured values of 12 energies of vacancies' formation and migration by 12% on average; 5 elements' activation energies of self-diffusion by 3% on average; 5 elements' diffusion coefficients at high temperatures by a factor of 6.9 on average (all too low); 7 tracers' activation energies in compounds by 27% on average (5 too high); and 4 tracers' diffusion coefficients in compounds by a factor of 110 on average (all too low). Those are in Al, Co, Cu, Mo, MoSi2, Ni2Si, Ni3Al, NiAl, TiAl and W, and we found no firm value for Ru, Rh or Ir. Only the compounds' tracers were outside our limits. Compounds were taken as exactly stoichiometric, though a slight excess of one element can move their energies by more than these misses.", "our_tests": "In r²SCAN, in five or six crystals of high symmetry, cells of over twice the size moved 24 single defects' formation energies by 2% on average (0.13 eV at most), and 10 vacancies' barriers by 2% (0.08 eV). One of those cells' 9 searches for an interstitial missed its lowest form, by 0.2 eV. Denser k-points moved such energies by under 1% on average, and prefactors by up to threefold. A second search, on another potential, repeated 20 of 20 defects' barriers, and VASP's single points differed on 13 by under 1% on average (0.04 eV at most). A search can still miss a lower form or route. ", "about": "As this defect travels it carries 1 Rh atom with it. A migration barrier is the highest saddle of the lowest route found on which the defect advances without end, over the lowest form that has the same atoms, which needn't lie on that route. How much it carries depends on its number too, so the activation energy adds its formation energy, with atoms taken from or given to the bulk. That is an effective energy at 300 °C, with the chemical potentials that the bulk's single defects set at the exact composition. Rates are from classical harmonic transition-state theory, with the forms in equilibrium with each other, and are poor for barriers under about 0.15 eV. All methods use r²SCAN's vibrations of all the free atoms, in which any mode under 1.0 THz counts as that, but for a saddle's unstable one. Diffusion is that of a walk on the listed hops. A hop with no prefactor of its own takes that of r²SCAN's limiting one, and a form with no vibrations of its own takes the entropy of r²SCAN's lowest. The walk's count of parallel paths can be threefold off. The temperatures stand for a working chip, an accelerated test and the hottest step in making its wiring, at zero pressure. The current's force isn't calculated here. Lengths are in Å, volumes in Å³, charges in e and moments in μB. Bader charges are rough, and are left out where the program found their basins unstable.", "search": {"about": "The potential tried the extra atom's hops, alone and in exchange with a neighbour. The defect could have at most two further misplaced atoms or empty sites, within about 5 Å. It sought no saddle over 7 eV. r²SCAN screened the likely hops by single points, and refined the lowest routes by climbing-image elastic bands.", "on the potential": {"forms": 2, "elastic bands": 11}, "in r²SCAN": {"single points": 2, "relaxations": 1, "elastic bands": 1}}, "effective formation energy of its lowest form, eV": {"r²SCAN": 4.11, "PBEsol": 4.26, "RPBE": 3.74, "spread": "0.53 eV, or 13% of their mean size"}, "supercell": [[9.3657, 9.3657, 0.0], [9.3657, 0.0, 9.3657], [9.3657, -9.3657, 0.0]], "perfect crystal, in r²SCAN": {"Si": {"mean Bader charge": 0.81, "mean Bader volume": 10.2}, "Rh": {"mean Bader charge": -0.81, "mean Bader volume": 15.41}}, "forms, with energies over each method's lowest": [{"form": 1, "energy, eV": {"r²SCAN": 0.0, "PBEsol": 0.0, "RPBE": 0.0}, "in r²SCAN": {"parts": [{"part": "Rh interstitial", "neighbours": {"Si": "3 at 2.15", "Rh": "1 at 2.43"}, "Bader charge": -1.73, "Bader volume": 16.9}], "structure": {"elements, in order": "Si64Rh65", "positions": [[10.9823, -6.2742, 0.7506], [3.0756, 0.7289, 1.5891], [13.3322, -5.4253, 3.9442], [14.7337, 6.2816, 3.1327], [6.2317, -1.5682, 0.6973], [7.5473, -3.4856, 1.7973], [8.6352, -0.7081, 3.9709], [5.4299, 1.5871, 3.0622], [6.2857, 3.0781, 0.7369], [7.7535, 0.7623, 1.593], [8.6174, 3.9537, 3.9205], [24.1567, 1.5499, 7.7093], [15.6249, -6.3016, 5.3662], [7.7786, 0.7219, 6.2878], [18.1871, -5.2058, 8.1681], [14.7866, -3.0738, 3.0828], [15.6626, -1.6395, 0.7539], [7.7612, 5.4215, 1.6047], [17.9789, -0.7341, 3.9539], [10.1093, -3.0876, 3.0776], [10.985, -1.6051, 0.7543], [12.4503, -3.9381, 1.5997], [13.3104, -0.7386, 3.9387], [19.4728, 6.2862, 7.7567], [10.9631, -1.6035, 5.4214], [12.4366, -3.9348, 6.2701], [13.2944, -0.7295, 8.6177], [10.1026, 1.6046, 3.0783], [10.945, 3.0899, 0.7293], [12.4153, 0.7119, 1.6108], [13.3125, 3.9285, 3.9608], [10.1022, 1.5979, 7.77], [10.9953, 3.0719, 5.3908], [12.4457, 0.7441, 6.2861], [13.3466, 3.9289, 8.6385], [10.0867, 6.2773, 3.0957], [10.9685, 7.7408, 0.7424], [12.3908, 5.4479, 1.6186], [13.326, 8.6093, 3.9492], [19.523, -3.0265, 7.7669], [20.3393, -1.6188, 5.4392], [12.4681, 5.4257, 6.2809], [22.671, -0.7611, 8.6228], [14.7884, -3.0812, 7.764], [15.6421, -1.5872, 5.4124], [17.0874, -3.8902, 6.251], [18.0088, -0.6833, 8.6005], [14.7946, 1.6052, 3.0851], [15.1931, 2.8853, 0.523], [17.1404, 0.7244, 1.5908], [17.981, 3.9323, 3.9584], [14.7809, 1.6, 7.7623], [15.6452, 3.0832, 5.4261], [17.1326, 0.7386, 6.308], [17.9948, 3.946, 8.6271], [14.7945, 6.2782, 7.7702], [15.6471, 7.7675, 5.4437], [17.1438, 5.41, 6.3223], [17.9896, 8.6225, 8.6207], [19.4857, 1.6205, 7.7714], [20.344, 3.0938, 5.4169], [21.8293, 0.7336, 6.3017], [22.6411, 3.9855, 8.5733], [19.6133, 1.4601, 3.223], [13.3415, -6.3273, 1.623], [12.4719, -7.7742, 3.9819], [11.0936, -5.3235, 3.0907], [10.115, -8.7521, 0.6403], [8.681, -1.5259, 1.628], [7.7337, -3.0058, 4.0505], [6.3041, -0.7271, 3.0544], [5.2694, -3.8618, 0.7637], [8.6507, 3.0565, 1.6264], [7.7263, 1.6052, 3.9446], [15.6721, -5.4005, 3.0474], [5.4009, 0.7218, 0.7131], [18.0181, -6.3396, 6.2085], [17.1361, -7.792, 8.6185], [15.5691, -5.4471, 7.6108], [14.7766, -8.6698, 5.3955], [18.013, -1.6342, 1.6443], [17.1031, -3.0594, 3.9609], [15.6711, -0.7123, 3.0491], [14.7667, -3.972, 0.7219], [13.3297, -1.6426, 1.6368], [12.4314, -3.0211, 3.9924], [10.9842, -0.7128, 3.0655], [10.1335, -3.9359, 0.7462], [13.3414, -1.6344, 6.3172], [12.405, -3.0469, 8.6352], [11.0169, -0.7241, 7.7038], [10.0735, -3.964, 5.3951], [13.2335, 3.0548, 1.6568], [12.4198, 1.6173, 3.9599], [10.9691, 3.9808, 3.0776], [10.102, 0.7383, 0.7021], [13.3498, 3.0459, 6.3055], [12.4194, 1.6337, 8.647], [20.4404, -5.3924, 7.6885], [10.0898, 0.7228, 5.3954], [3.9274, -1.5991, 1.6386], [12.4199, 6.2963, 3.9868], [20.3718, -0.7647, 3.0914], [10.0717, 5.4008, 0.7177], [22.6994, -1.6265, 6.3093], [21.8078, -3.058, 8.6447], [20.3769, -0.7126, 7.7523], [19.4443, -3.9626, 5.4098], [18.0289, -1.5861, 6.2819], [17.1541, -2.9277, 8.5447], [15.6595, -0.6979, 7.7297], [14.7542, -3.9523, 5.3808], [7.578, -5.2363, 0.5535], [17.0305, 1.592, 4.0695], [15.6432, 3.9366, 3.1092], [14.713, 0.6323, 0.7093], [18.0346, 3.0599, 6.3172], [17.1076, 1.6355, 8.6478], [15.6791, 3.9608, 7.7423], [14.7281, 0.6901, 5.4069], [8.6612, -1.6227, 6.3255], [17.1119, 6.3062, 8.6548], [25.0347, -0.7349, 7.7408], [14.765, 5.4039, 5.4178], [13.3063, -6.3215, 6.269], [21.7999, 1.6284, 8.6455], [20.3512, 3.9698, 7.7424], [19.4814, 0.701, 5.4475], [18.3477, 2.7245, 1.9584]]}}}], "hops, with energies likewise": [{"hop": 1, "from form": 1, "to form": 1, "moves": ["Rh goes 2.87 Å along about ⟨-211⟩", "Si goes 0.94 Å along about ⟨10-1⟩"], "saddle, eV": {"r²SCAN": 1.18, "PBEsol": 1.12, "RPBE": 1.07}, "r²SCAN Vineyard prefactor from form 1, THz": 80.0}], "directions": {"in any direction": {"the hops in one period of r²SCAN's route, each in some orientation and sense": [1, 1], "limiting hop": {"r²SCAN": 1, "PBEsol": 1, "RPBE": 1}, "migration barrier, eV": {"r²SCAN": 1.18, "PBEsol": 1.12, "RPBE": 1.07, "spread": "0.11 eV, or 9% of their mean size"}, "activation energy, with its formation, eV": {"r²SCAN": 5.29, "PBEsol": 5.38, "RPBE": 4.81, "spread": "0.57 eV, or 11% of their mean size"}, "r²SCAN migration volume": -0.7, "rates": {"r²SCAN unstable mode, i THz": 1.7, "r²SCAN Vineyard prefactor from form 1, in the fixed cell, THz": 80.0, "prefactor with thermal expansion, as used, THz": 55.0, "log10 of the passages over one such saddle each way, per second, over the number of defects in the lowest form": {"100 °C": {"r²SCAN": -2.1, "PBEsol": -1.3, "RPBE": -0.7, "spread": 1.4}, "300 °C": {"r²SCAN": 3.4, "PBEsol": 3.9, "RPBE": 4.3, "spread": 0.9}, "400 °C": {"r²SCAN": 4.9, "PBEsol": 5.4, "RPBE": 5.7, "spread": 0.8}}}, "log10 of the defect's own diffusion coefficient at 300 °C, in cm²/s": {"r²SCAN": -11.7, "PBEsol": -11.2, "RPBE": -10.8}, "limiting saddle, in r²SCAN": {"moving atoms": [{"element": "Rh", "off the straight line": 0.31, "neighbours": {"Si": "1 at 2.13, 1 at 2.46, 1 at 2.48, 1 at 2.63, 1 at 2.72", "Rh": "2 at 2.50, 1 at 2.73, 1 at 2.82, 1 at 2.86, 1 at 2.93"}}, {"element": "Si", "off the straight line": 0.82, "neighbours": {"Rh": "1 at 2.13, 1 at 2.27, 2 at 2.38, 1 at 2.41, 1 at 2.66", "Si": "1 at 2.21, 1 at 2.33"}}], "structure": {"elements, in order": "Si64Rh65", "positions": [[10.8432, -6.2627, 0.7731], [3.0562, 0.7343, 1.6056], [13.306, -5.4513, 3.9345], [14.7898, 6.2548, 3.066], [6.267, -1.6024, 0.7741], [7.8512, -4.0464, 1.5505], [8.6243, -0.772, 3.9368], [5.4187, 1.5805, 3.0693], [6.279, 3.0675, 0.7677], [7.7608, 0.7222, 1.6112], [8.6208, 3.924, 3.9456], [24.1494, 1.5866, 7.7506], [15.6233, -6.3139, 5.4011], [7.7413, 0.5903, 6.2115], [18.2004, -4.5924, 7.3527], [14.7694, -3.0697, 3.0624], [15.6513, -1.6137, 0.7382], [7.7718, 5.4009, 1.6166], [17.9779, -0.7129, 3.9559], [10.1058, -3.0764, 3.1046], [11.0053, -1.5632, 0.7974], [12.4695, -3.9267, 1.6376], [13.2841, -0.7224, 3.9422], [19.475, 6.276, 7.7859], [10.9645, -1.6113, 5.446], [12.4069, -3.9335, 6.3086], [13.2709, -0.725, 8.6522], [10.105, 1.5923, 3.0827], [10.9917, 3.0843, 0.7585], [12.4695, 0.7612, 1.6062], [13.3273, 3.929, 3.9247], [10.0482, 1.6269, 7.8421], [10.9827, 3.0384, 5.3924], [12.3945, 0.7554, 6.3055], [13.3277, 3.9266, 8.6654], [10.0973, 6.2685, 3.075], [10.959, 7.7598, 0.7566], [12.472, 5.3915, 1.605], [13.308, 8.5931, 3.9441], [19.6409, -2.8532, 7.9106], [20.3383, -1.6034, 5.4291], [12.4652, 5.4226, 6.2618], [22.7033, -0.7279, 8.64], [14.7159, -3.0578, 7.8245], [15.5403, -1.4897, 5.365], [16.6855, -3.4723, 6.1902], [17.993, -0.6816, 8.6602], [14.7923, 1.6122, 3.0877], [15.8126, 3.0682, 0.6883], [17.1004, 0.7263, 1.6204], [17.9452, 3.9588, 4.105], [14.7542, 1.5965, 7.7959], [15.6206, 3.082, 5.4628], [17.1322, 0.7402, 6.3641], [17.994, 3.9381, 8.6627], [14.7808, 6.2369, 7.7698], [15.6304, 7.7142, 5.4048], [17.116, 5.4031, 6.3062], [18.0013, 8.5266, 8.6214], [19.4893, 1.6363, 7.7968], [20.3465, 3.0876, 5.447], [21.833, 0.7409, 6.2945], [22.7277, 3.9295, 8.6151], [19.5728, 1.5387, 3.1867], [13.3331, -6.3333, 1.6328], [12.4536, -7.7648, 3.9768], [11.0633, -5.3566, 3.0802], [10.0419, -8.6758, 0.7377], [8.6428, -1.6023, 1.6501], [7.7316, -3.0833, 3.9715], [6.2855, -0.7472, 3.0664], [5.4362, -3.9882, 0.6977], [8.6553, 3.0459, 1.6452], [7.7124, 1.5693, 3.9402], [15.6782, -5.4118, 3.0801], [5.3762, 0.7005, 0.7237], [18.0494, -6.548, 6.2073], [17.0294, -8.0799, 8.5213], [15.6666, -5.3638, 7.6124], [14.7505, -8.6842, 5.3936], [18.0158, -1.6362, 1.6409], [17.104, -3.0324, 3.9272], [15.66, -0.7076, 3.0596], [14.7761, -3.9872, 0.7562], [13.3536, -1.6019, 1.6334], [12.4019, -3.0099, 3.9809], [11.0015, -0.7055, 3.0506], [10.1686, -3.8587, 0.7988], [13.2917, -1.6197, 6.3442], [12.4107, -3.0672, 8.6813], [10.9744, -0.707, 7.7742], [10.0922, -3.9711, 5.421], [13.3739, 3.0659, 1.6057], [12.4327, 1.6384, 3.943], [10.9931, 3.9614, 3.0667], [10.0972, 0.7311, 0.719], [13.3277, 3.0355, 6.3234], [12.3617, 1.6525, 8.6909], [20.4713, -5.3314, 7.6558], [10.107, 0.6473, 5.3527], [3.9524, -1.6429, 1.6342], [12.4122, 6.2808, 3.9651], [20.3569, -0.7394, 3.0807], [10.0856, 5.3845, 0.7335], [22.6769, -1.6546, 6.2867], [21.8606, -3.0439, 8.6828], [20.4063, -0.6544, 7.7609], [19.4016, -3.9653, 5.3999], [18.0276, -1.5449, 6.3177], [17.1238, -2.9291, 8.6855], [15.641, -0.7077, 7.7477], [14.6291, -3.9463, 5.3416], [8.6733, -5.8589, -0.3091], [16.9821, 1.5808, 4.1581], [15.6919, 3.968, 3.0468], [14.7893, 0.7202, 0.7304], [18.0285, 3.0592, 6.3713], [17.0863, 1.6255, 8.6835], [15.6598, 3.9524, 7.7654], [14.6766, 0.7137, 5.4405], [8.646, -1.6811, 6.3076], [17.1014, 6.2767, 8.6741], [24.9463, -0.827, 7.7042], [14.7576, 5.3719, 5.3926], [13.3205, -6.3262, 6.3035], [21.8184, 1.6343, 8.6685], [20.3782, 3.9667, 7.7721], [19.4792, 0.7255, 5.4373], [18.0902, 2.8454, 2.1001]]}}}}, "for reference, copper's vacancy, calculated alike": {"migration barrier, eV": {"r²SCAN": 0.81, "PBEsol": 0.82, "RPBE": 0.69}, "activation energy, with its formation, eV": {"r²SCAN": 1.96, "PBEsol": 2.07, "RPBE": 1.68}}, "run_times": ["r²SCAN relaxation of the crystal, and its stresses in each functional, in our DFT code (8 atoms): 77 s on 16 vCPUs (AMD EPYC).", "r²SCAN relaxation in our DFT code, 2 runs (128 to 129 atoms): 17 to 80 s each on 16 vCPUs (AMD EPYC).", "r²SCAN single point, with a search for lower electronic states, in our DFT code, 2 runs (128 to 129 atoms): 478 to 537 s each on 16 vCPUs (AMD EPYC).", "PBEsol single point, with a search for lower electronic states, in our DFT code, 2 runs (128 to 129 atoms): 218 to 241 s each on 16 vCPUs (AMD EPYC).", "RPBE single point, with a search for lower electronic states, in our DFT code, 2 runs (128 to 129 atoms): 205 to 238 s each on 16 vCPUs (AMD EPYC, Intel Xeon).", "r²SCAN vibrations in our DFT code, 4 runs (128 to 129 atoms): 20 to 1,045 s each on one H200.", "search for forms and paths on a learned potential (129 atoms): 576 s on 16 vCPUs (AMD EPYC).", "r²SCAN single points on proposed structures in our DFT code (129 atoms): 125 s on 16 vCPUs (Intel Xeon).", "r²SCAN climbing-image elastic band in our DFT code (129 atoms): 41 s on one H200.", "r²SCAN single point, with a search for lower electronic states, in our DFT code (129 atoms): 25 s on one H200.", "PBEsol single point, with a search for lower electronic states, in our DFT code (129 atoms): 14 s on one H200.", "RPBE single point, with a search for lower electronic states, in our DFT code (129 atoms): 20 s on one H200."]}